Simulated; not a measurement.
{"property": "cleavage", "host": "LaAlO3", "host_structure": "rhombohedral perovskite", "plane": "(1 1 -2 0)", "series": ["The cleavage of rhombohedral perovskite LaAlO3", "The cleavage of rhombohedral perovskite crystals on (1 1 -2 0)"], "definition": "The work of separation is the energy to part the crystal at a cut, per unit area, and so is the sum of the two new faces' energies. The rigid one moves the two sides apart with no atom relaxed, and the traction is its slope with the opening. The cut is the one with the lowest relaxed work that was found in the plane's own cell, and the lowest work also counts any wider cell that was searched. Griffith's toughness is the stress intensity at which a sharp mode-I crack on this plane releases the lowest work, by anisotropic elasticity in plane strain. It is given as a range over the directions of the crack's front. It leaves out lattice trapping and plastic flow, so a ductile metal's real toughness is far higher. The z axis is the plane's normal, so a slab's upper face is (1 1 -2 0).", "method": "r²SCAN in VASP 6.6.1 (a patched build), on 60 atoms that are 16.1 Å thick, in a cell of 5.35 × 7.58 Å, with about 12.5 Å of vacuum once they're apart. The learned potential PET-MAD ranked 21 cuts of the plane's own cell, and searched the lowest for other forms, in 134 relaxations from shakes and bursts of heat. No wider cell was searched. r²SCAN then relaxed the starts that are listed, and every value and structure here is DFT's. No atom was added or removed, and a reconstruction of a longer period would be missed. Forms in which N or O pairs as in a molecule were left out, where there was any other. Proposed forms in which a layer peels off were left out, since in a metastable crystal they begin another phase. So were clean faces on which the search's heat or hard shakes had put an atom on another element's site, or sunk one metal below another, which takes diffusion. The slab's middle, with 16 of its atoms, was held as in the crystal. The rest was relaxed on 6 k-points, and the energy is on 11 k-points, with Gaussian smearing of 0.07 eV and, where its faces differ, a dipole correction. A relaxation had that only if the slab has a gap and its two vacuum levels differ by over 1 eV. The closed cell has the same points in the plane, and its cut was opened by lengthening its third vector. All values are from plane waves to 600 eV and the PAW datasets La_GW, Al and O_GW_new. Stresses were corrected for the basis's Pulay stress. Moments, parallel on each face, were tried on the atoms that lose bonds, in the rigid cut and in any low slab with a gap under 0.6 eV. A magnetic state is given if it's over 4 meV lower, so where moments are just setting in, a traction can be too high by a few per cent of the peak. PBEsol and r²SCAN+rVV10 repeated the key energies, and the traction at r²SCAN's peak, as single points on its structures, strained to their own lattices, but for r²SCAN+rVV10, which is on r²SCAN's. HSE06 repeated the relaxed work on the unstrained structures and 6 k-points, with r²SCAN's change to the finer mesh added. The other functionals had the starting moments of r²SCAN's magnetic states, and tried no others. Bader's charges are from critic2. Neighbours are listed out to 2.32 Å, or to 1.22 times the nearest one's distance if that is more, and gaps are those on the k-mesh. There is no spin–orbit coupling, zero-point motion or temperature.", "known_errors": "On the cases calculated so far, the main method missed its check against published measurements, most of them taken from abstracts or at second hand: Griffith's toughness was off by 31% (0.18 MPa√m) at the median of 37 measured planes of brittle crystals, and too low in 25, and the order was right in 92% of the pairs whose measurements differ by over 30%. The plane of lowest toughness was one that is seen to cleave most readily in 36 of 47 crystals. In a sample of planes, a finer k-mesh or a thicker slab moved the work by under 1%, but by 3% where a face reconstructs deeply. Single points in a second code, our DFT code, on the same structures gave most works within 2%, and all within about 4%. With dispersion a slab still attracts its images: twice the vacuum raised such functionals' works by up to 0.013 J/m², which is 3% of a layered crystal's. A harder search of the wider cells was then added wherever a wider form competes, except in metallic elements, but such a plane may have a still lower one. The traction is that of the cut of the lowest rigid work, and on the learned potential another cut's peak is over 10% lower in 4% of planes.", "doubts": ["Some of these results are doubtful; see the notes after them."], "rigid_work_of_separation_J_per_m2": {"r2SCAN": 5.06, "PBEsol": 4.79, "r2SCAN+rVV10": 5.58}, "relaxed_work_of_separation_J_per_m2": {"r2SCAN": 3.12, "PBEsol": 2.93, "r2SCAN+rVV10": 3.65, "HSE06": 2.81}, "agreement_on_the_lowest_work": "The methods span 0.84 J/m², or 27% of their mean size.", "peak_traction_GPa": {"r2SCAN": 35.2, "PBEsol": 34.0, "r2SCAN+rVV10": 36.7}, "agreement_on_the_traction": "The methods span 2.7 GPa, or 8% of their mean size.", "opening_at_the_peak_r2SCAN_ang": 0.52, "Griffith_toughness_r2SCAN_MPa_sqrt_m": [0.71, 0.93], "stiffness_along_the_normal_r2SCAN_GPa": 328, "cut": {"bonds_broken_in_the_cell": "4 Al–O of 1.90 Å, 2 La–O of 2.52 Å, 4 La–O of 2.68 Å", "outermost_atoms": "2 O on both faces", "gap_between_its_atomic_planes_ang": 0.16, "bonds_broken_per_nm2": 24.6, "rigid_work_per_broken_bond_r2SCAN_eV": 1.28}, "perfect_crystal_r2SCAN": {"space_group": "R-3c (167)", "conventional_cell_to_which_the_indices_refer": {"a_ang": 5.365, "c_ang": 13.103, "gamma": 120.0}, "gap_eV": 4.39, "atoms": [{"element": "O", "neighbours_ang": "2 Al at 1.902", "bader_charge_e": -1.56}, {"element": "La", "neighbours_ang": "3 O at 2.522, 6 O at 2.682, 3 O at 2.843", "bader_charge_e": 2.14}, {"element": "Al", "neighbours_ang": "6 O at 1.902", "bader_charge_e": 2.52}]}, "rigid_opening_r2SCAN": {"columns": ["opening_ang", "energy_J_per_m2", "traction_GPa", "gap_eV"], "rows": ["0 | 0.0 | 0.01 | 4.39", "0.15 | 0.169 | 20.6 | 4.16", "0.3 | 0.566 | 30.9 | 3.9", "0.45 | 1.065 | 34.8 | 3.71", "0.52 | 1.31 | 35.2 | 3.64", "0.6 | 1.59 | 34.8 | 3.59", "0.8 | 2.26 | 31.8 | 3.5", "1.05 | 2.984 | 26.0 | 3.45", "1.4 | 3.748 | 17.9 | 3.28", "1.9 | 4.412 | 9.33 | 2.82", "2.6 | 4.827 | 3.47 | 2.49", "3.6 | 5.008 | 0.82 | 2.39", "apart | 5.057 | – | 2.4"]}, "starts_on_the_coarser_mesh_r2SCAN": [{"start": "the rigid cut", "work_J_per_m2": 3.12, "ended": "as the one given"}, {"start": "the rigid cut", "cut": {"bonds_broken_in_the_cell": "4 Al–O of 1.90 Å, 4 La–O of 2.52 Å, 4 La–O of 2.68 Å", "outermost_atoms": "1 O on both faces", "shape": "the sides interlock by 0.16 Å"}, "work_J_per_m2": 3.48, "ended": "before it had converged"}, {"start": "the potential's lowest", "cut": {"bonds_broken_in_the_cell": "4 Al–O of 1.90 Å, 4 La–O of 2.52 Å, 4 La–O of 2.68 Å", "outermost_atoms": "1 O on both faces", "shape": "the sides interlock by 0.16 Å"}, "work_J_per_m2": 3.36}, {"start": "a shake of the best", "work_J_per_m2": 3.12}], "relaxed_slab_r2SCAN": {"slab_gap_eV": 4.16, "ionisation_energy_of_the_highest_filled_level_which_may_be_a_surface_state_eV": 6.5, "outermost_atoms_of_either_face": [{"element": "O", "depth_ang": 0.0, "moved_outwards_ang": -0.23, "moved_sideways_ang": 0.27, "neighbours_ang": "1 Al at 1.821", "bader_charge_e": -1.46}, {"element": "La", "depth_ang": 0.9, "moved_outwards_ang": 0.13, "moved_sideways_ang": 0.0, "neighbours_ang": "2 O at 2.342, 2 O at 2.514, 2 O at 2.677", "bader_charge_e": 2.12}, {"element": "O", "depth_ang": 0.91, "moved_outwards_ang": -0.05, "moved_sideways_ang": 0.0, "neighbours_ang": "2 Al at 1.897", "bader_charge_e": -1.58}, {"element": "La", "depth_ang": 0.95, "moved_outwards_ang": 0.07, "moved_sideways_ang": 0.0, "neighbours_ang": "2 O at 2.334, 2 O at 2.552, 1 O at 2.616, 2 O at 2.678", "bader_charge_e": 2.12}, {"element": "O", "depth_ang": 1.03, "moved_outwards_ang": 0.16, "moved_sideways_ang": 0.0, "neighbours_ang": "2 Al at 1.926", "bader_charge_e": -1.57}], "structure": {"cell_ang": [[5.354, 0.0, 0.0], [-0.021, 7.58, 0.0], [0.0, 0.0, 28.4]], "atoms_ang": ["O -6.353 -3.811 6.485", "O -4.345 0.021 6.485", "O -2.672 -1.895 7.397", "La -0.005 1.895 7.436", "La -5.349 -1.895 7.382", "Al 2.880 3.809 7.580", "Al -2.890 -0.019 7.580", "O -2.683 1.895 7.516", "O 1.214 3.835 8.560", "O -1.224 -0.045 8.560", "O -3.859 -0.053 9.093", "O -1.506 3.843 9.093", "O -0.005 1.895 10.053", "La 2.661 5.685 10.207", "La -2.683 1.895 10.175", "Al 5.334 7.590 10.176", "Al -0.012 3.780 10.176", "O -0.016 5.685 10.261", "O 3.865 7.664 11.379", "O 1.458 3.705 11.379", "O -1.206 3.697 11.677", "O 1.175 7.673 11.677", "O 2.661 5.685 12.716", "La 5.328 9.475 12.876", "La -0.016 5.685 12.876", "Al 8.000 11.370 12.876", "Al 2.656 7.580 12.876", "O 2.651 9.475 13.036", "O 6.581 11.483 14.138", "O 4.075 7.467 14.138", "O 1.398 7.467 14.298", "O 3.904 11.483 14.298", "O 5.328 9.475 15.399", "La 7.995 13.265 15.559", "La 2.651 9.475 15.559", "Al 10.667 15.160 15.559", "Al 5.323 11.370 15.559", "O 5.318 13.265 15.719", "O 9.185 15.252 16.758", "O 6.804 11.277 16.758", "O 4.114 11.285 17.056", "O 6.521 15.244 17.056", "O 7.995 13.265 18.174", "La 10.661 17.055 18.260", "La 5.318 13.265 18.228", "Al 13.332 18.939 18.259", "Al 7.990 15.170 18.259", "O 7.984 17.055 18.382", "O 11.838 19.002 19.342", "O 9.485 15.107 19.342", "O 6.765 15.114 19.875", "O 9.203 18.995 19.875", "O 10.661 17.055 20.919", "La 13.328 20.844 21.053", "La 7.984 17.055 20.999", "Al 15.787 22.720 20.855", "Al 10.869 18.969 20.855", "O 10.651 20.844 21.038", "O 14.332 22.761 21.950", "O 12.324 18.928 21.950"]}}, "notes_on_the_results": {"doubts": ["The clean slab's relaxation reaches its held middle, whose bonds changed by up to 3.4% and whose forces reach 0.5 eV/Å. So a thicker slab may give a lower work."]}, "run_times": ["r²SCAN relaxation of the crystal, in VASP (10 atoms): 244 s on 32 vCPUs (Intel Xeon).", "a search of cuts and their faces on the learned potential PET-MAD (60 atoms): 640 s on 16 vCPUs (Intel Xeon).", "r²SCAN relaxation of a slab, in VASP, 10 runs (60 atoms): 6,118 to 19,908 s each on 32 vCPUs (AMD EPYC, Intel Xeon).", "r²SCAN relaxation of a slab, from a shake, in VASP (60 atoms): 11,174 s on 32 vCPUs (AMD EPYC).", "r²SCAN single point of a slab, in VASP, 5 runs (60 atoms): 1,863 to 10,129 s each on 32 vCPUs (AMD EPYC, Intel Xeon).", "r²SCAN single point of the closed cell, in VASP, 2 runs (60 atoms): 607 to 677 s each on 32 vCPUs (AMD EPYC).", "r²SCAN single point of a partly opened cut, in VASP, 11 runs (60 atoms): 736 to 3,893 s each on 32 vCPUs (AMD EPYC, Intel Xeon).", "PBEsol relaxation of the crystal, in VASP (10 atoms): 112 s on 32 vCPUs (AMD EPYC).", "PBEsol single point of the closed cell, in VASP (60 atoms): 560 s on 32 vCPUs (AMD EPYC).", "PBEsol single point of a slab, in VASP, 2 runs (60 atoms): 2,443 to 2,583 s each on 32 vCPUs (AMD EPYC).", "PBEsol single point of a partly opened cut, in VASP (60 atoms): 1,241 s on 32 vCPUs (Intel Xeon).", "r²SCAN+rVV10 single point of the closed cell, in VASP (60 atoms): 771 s on 32 vCPUs (AMD EPYC).", "r²SCAN+rVV10 single point of a slab, in VASP, 2 runs (60 atoms): 1,359 to 7,945 s each on 32 vCPUs (AMD EPYC, Intel Xeon).", "r²SCAN+rVV10 single point of a partly opened cut, in VASP (60 atoms): 903 s on 32 vCPUs (Intel Xeon).", "HSE06 single point of the closed cell, in VASP (60 atoms): 12,467 s on 32 vCPUs (Intel Xeon).", "HSE06 single point of a slab, in VASP (60 atoms): 19,933 s on 32 vCPUs (AMD EPYC).", "r²SCAN phonons and stiffness of the unstrained crystal, in VASP (20 atoms): 1,487 s on 32 vCPUs (Intel Xeon)."]}